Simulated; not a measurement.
{"material": "P-31m SrSb₂O₆(10-12) on Fm-3m MgS(100)", "family": "junctions of semiconductors and insulators", "design": {"substrate": "MgS", "film": "SrSb2O6", "fit": 1}, "method": "One abrupt interface between two stoichiometric slabs in vacuum, at 0 K, with the film strained to the substrate. Indices are on the axes of each space group's standard setting. Each crystal was relaxed beforehand in r²SCAN+rVV10 in VASP. The learned potential PET-MAD ranked its faces and endings, and with D3 chose the arrangement, and but for magnetic metals and some other magnets set the film's thinning and inner displacements and each slab's far face, which DFT holds as they are. r²SCAN+rVV10 in our DFT code (PAW, 480 eV, dipole correction) relaxed up to 6 Å on each side of the interface, and the same atoms of each slab alone, for up to three pairs of endings. The values are those of the pair with the highest work of separation less the cost of its two cuts, which is the potential's less what the bare slabs gain in DFT. Band edges are those of the unstrained bulk crystals in HSE06, plus any spin–orbit shift from r²SCAN in VASP, lined up by the atoms' potentials in each slab's middle, and followed to the interface along any field there.", "check_against_measurements": {"summary": "The valence offsets were compared with published measurements on 103 pairs, whatever face was measured, and the conduction offsets on 40, many of them derived from measured gaps. They were 0.91 and 0.93 eV off (root mean square). Half of the valence offsets were within 0.38 eV, but 19 missed by over 1 eV, and the worst by 3.9 eV. Sorted afterwards, those with a face that is said to be made neutral by a partly filled plane, or with a warning of a field, did no better than predicting no change, and those with a gap of over 6 eV were about 1.2 eV off. The work and the dipole are unchecked. About a fifth of the library was added after this comparison: most of its magnets, ordered alloys and semimetals, every crystal of over 24 atoms, and those with Pr, Nd or a noble gas.", "properties": {"valence offset": {"bar": "missed, with a mean error in a change of 0.92 eV, against a bar of 0.35 and 1.76 for predicting no change", "least_change_taken_as_resolved": "0.95 eV"}, "conduction offset": {"bar": "missed, with a mean error in a change of 0.70 eV, against a bar of 0.35 and 1.42 for predicting no change", "least_change_taken_as_resolved": "0.95 eV"}}}, "known_limit": "Our DFT code often warns that a k-mesh, which is shifted off Γ, lacks the crystal's symmetry. For 107 bulk crystals with that warning, the HSE06 gaps were within 0.1 eV of VASP's. Its effect on the slabs is untested.", "warnings": ["Nothing tests how far the two crystals would react in time, or whether this interface could be grown. Other faces, endings or oxygen contents can give very different values."], "substrate": {"formula": "MgS", "space_group": "Fm-3m", "lattice_lengths_A": [5.18, 5.18, 5.18], "face": "(100)", "cells_in_the_ending": 1, "outer_planes_before_relaxing": "MgS, MgS at 2.6 Å", "on_the_relaxed_bare_face": "each element's outermost atom lies at a depth of 0.0 Å for S and 0.2 Å for Mg", "hse06_gap_eV": 3.83, "r2scan_rvv10_gap_without_spin_orbit_coupling_eV": 3.46, "spin_orbit_coupling_included": false, "bare_ionisation_energy_eV": 5.99, "bare_electron_affinity_eV": 2.16}, "film": {"formula": "SrSb2O6", "space_group": "P-31m", "lattice_lengths_A": [5.286, 5.286, 5.347], "face": "(10-12)", "cells_in_the_ending": 1, "outer_planes_before_relaxing": "SbO, O at 0.5 Å, SrO₂ at 1.0 Å, SbO at 1.6 Å", "on_the_relaxed_bare_face": "each element's outermost atom lies at a depth of 0.0 Å for O, 0.8 Å for Sb and 1.3 Å for Sr", "note": "The lattice lengths are the unstrained crystal's, and the bare levels the strained film's.", "hse06_gap_eV": 4.86, "r2scan_rvv10_gap_without_spin_orbit_coupling_eV": 3.7, "spin_orbit_coupling_included": true, "bare_ionisation_energy_eV": 8.91, "bare_electron_affinity_eV": 4.06}, "fit": "1 cell of SrSb₂O₆(10-12) on 4 of MgS(100), with [1-210] along [001], in 53.7 Å² and 128 atoms; the film is strained by −2.0% and −2.3% in the plane and +2.6% along its normal", "values": {"valence_offset_eV": -2.6, "conduction_offset_eV": -1.57, "work_of_separation_J_per_m2": 0.99, "shortest_distance_across_A": 1.99, "interface_dipole_eV": 0.33, "alignment": "staggered (type II), with the lower conduction edge in SrSb₂O₆ and the higher valence edge in MgS"}, "standard_errors": {}, "definitions": {"valence_offset_eV": "The film's valence edge less the substrate's.", "conduction_offset_eV": "The film's conduction edge less the substrate's.", "work_of_separation_J_per_m2": "The energy to part the interface into two relaxed slabs, with the film still strained.", "shortest_distance_across_A": "The shortest distance between an atom of the substrate and one of the film.", "interface_dipole_eV": "How far joining raises the film's levels against the substrate's, from where a common vacuum level puts them."}, "search": ["the learned potential PET-MAD, with D3's dispersion, relaxed 32 placings, and has a work of separation of 1.04 J/m² for this one", "MgS ends, before relaxing and in one cell of its face, in MgS, MgS at 2.6 Å", "SrSb₂O₆ ends, before relaxing and in one cell of its face, in SbO, O at 0.5 Å, SrO₂ at 1.0 Å, SbO at 1.6 Å"], "other_endings": [], "bonding": "shortest distance across 1.99 Å (O–Mg, the film's atom first); contacts within 1.17 times their covalent radii and 0.7 Å of both atoms' shortest: O–Mg 5.6 per nm² at 1.99–2.11 Å, Sb–S 1.9 per nm² at 2.62 Å, Sr–S 1.9 per nm² at 3.25 Å, Sr–Mg 1.9 per nm² at 3.56 Å", "structure": {"cell_A": [[3.663, 3.663, 0.0], [-7.326, 7.326, 0.0], [0.0, 0.0, 50.4]], "symbols": "Mg S Mg S Mg S Mg S Mg S Mg S Mg S Mg S Mg S Mg S Mg S Mg S Mg S Mg S Mg S Mg S Mg S Mg S Mg S Mg S Mg S Mg S Mg S Mg S Mg S Mg S Mg S Mg S O Sb O O Sr O O Sb O O Sb O O Sr O O Sb O O Sb O O Sr O O Sb O O Sb O O Sr O O Sb O O Sb O O Sr O O Sb O O Sb O O Sr O O Sb O O Sb O O Sr O O Sb O O Sb O O Sr O O Sb O", "substrate_atoms": 56, "positions_from_the_learned_potential_A": [[-0.0, 7.32, 7.27], [-1.83, 5.49, 7.08], [-1.83, 5.49, 9.7], [-3.66, 7.32, 9.78], [-3.66, 3.66, 12.34], [-1.83, 5.49, 12.34], [-1.83, 5.49, 14.93], [-0.0, 3.66, 14.93], [-3.66, 3.66, 17.52], [-1.83, 5.49, 17.52], [-1.85, 5.55, 20.09], [-3.62, 3.65, 20.15], [-3.52, 3.66, 22.78], [-1.8, 5.49, 22.79], [-3.67, 7.32, 7.27], [-1.83, 9.15, 7.08], [-1.83, 9.16, 9.7], [-3.66, 10.99, 9.78], [-3.66, 7.33, 12.34], [-1.83, 9.16, 12.34], [-1.83, 9.16, 14.93], [-0.0, 7.33, 14.93], [-3.66, 7.33, 17.52], [-1.83, 9.16, 17.52], [-1.85, 9.16, 20.16], [-3.66, 7.32, 20.08], [-3.87, 7.44, 22.61], [-1.8, 9.12, 22.66], [3.66, 3.66, 7.27], [-5.5, 9.15, 7.08], [-5.49, 9.16, 9.7], [-0.0, 3.66, 9.78], [0.0, 0.0, 12.34], [1.83, 1.83, 12.34], [1.83, 1.83, 14.93], [-3.66, 7.33, 14.93], [0.0, 0.0, 17.52], [1.83, 1.83, 17.52], [-5.48, 9.16, 20.14], [-7.32, 7.33, 20.08], [-7.19, 7.29, 23.18], [1.78, 1.91, 22.69], [-0.0, 3.66, 7.27], [1.83, 5.49, 7.08], [1.83, 5.49, 9.7], [-0.0, 7.32, 9.78], [0.0, 3.66, 12.34], [-1.83, 1.83, 12.34], [-1.83, 1.83, 14.93], [3.66, 3.66, 14.93], [0.0, 3.66, 17.52], [-1.83, 1.83, 17.52], [1.86, 5.44, 20.16], [-0.05, 3.69, 20.05], [0.01, 3.56, 22.44], [1.88, 5.4, 22.82], [-1.25, 3.73, 43.14], [-2.81, 4.73, 42.53], [-4.45, 5.06, 43.32], [2.13, 4.52, 42.33], [-5.32, 7.0, 41.98], [-2.45, 6.34, 41.68], [0.95, 2.0, 41.75], [-0.98, 2.54, 41.51], [-2.8, 3.38, 41.11], [-3.73, 9.85, 40.79], [1.81, 3.46, 40.69], [-0.1, 3.96, 40.44], [-4.44, 7.3, 39.79], [-0.95, 6.16, 39.71], [-1.22, 1.46, 39.81], [-1.85, 8.45, 39.25], [-3.76, 8.97, 38.99], [1.81, 2.52, 38.91], [-2.88, 5.34, 38.34], [-4.66, 6.2, 38.16], [-6.56, 6.72, 37.9], [0.2, 6.37, 37.47], [-0.07, 1.63, 37.4], [-4.01, 7.87, 37.32], [-0.94, 3.86, 36.87], [-2.83, 4.38, 36.61], [-4.61, 5.24, 36.44], [1.7, 4.44, 35.98], [-0.08, 5.3, 35.81], [-1.97, 5.82, 35.55], [1.1, 1.81, 35.1], [-2.84, 8.05, 35.03], [-3.11, 3.31, 34.96], [-3.7, 10.28, 34.5], [1.73, 3.48, 34.24], [-0.04, 4.34, 34.07], [-4.73, 7.2, 33.61], [-6.51, 8.06, 33.44], [-1.07, 1.26, 33.19], [-1.66, 8.23, 32.73], [-1.94, 3.49, 32.66], [1.45, 2.41, 32.59], [-2.8, 5.72, 32.13], [-4.7, 6.24, 31.87], [-6.47, 7.11, 31.7], [-0.17, 6.3, 31.24], [-1.94, 7.16, 31.07], [-3.84, 7.68, 30.82], [-0.76, 3.67, 30.36], [-4.7, 9.92, 30.29], [-4.98, 5.17, 30.21], [1.79, 4.83, 29.82], [-0.11, 5.34, 29.52], [-1.89, 6.2, 29.33], [0.74, 1.63, 28.8], [-1.0, 2.56, 28.73], [-2.9, 3.07, 28.41], [-3.63, 10.08, 27.79], [-3.77, 5.33, 27.9], [-0.26, 4.19, 27.93], [-4.73, 7.53, 27.21], [0.7, 0.76, 26.98], [-1.04, 1.68, 26.92], [-2.04, 8.3, 26.43], [-3.87, 8.98, 26.15], [1.54, 2.2, 25.93], [-1.95, 5.39, 26.17], [0.58, 4.77, 25.76], [-3.37, 10.69, 25.25], [-0.03, 7.06, 24.74], [-1.89, 6.87, 25.05], [-3.69, 7.6, 24.62]], "relaxed_positions_A": [[-0.0, 7.32, 7.27], [-1.83, 5.49, 7.08], [-1.83, 5.49, 9.7], [-3.66, 7.32, 9.78], [-3.66, 3.66, 12.34], [-1.83, 5.49, 12.34], [-1.83, 5.49, 14.93], [0.0, 3.66, 14.93], [-3.66, 3.66, 17.52], [-1.83, 5.49, 17.52], [-1.85, 5.55, 20.07], [-3.62, 3.65, 20.18], [-3.51, 3.67, 22.8], [-1.81, 5.5, 22.83], [-3.67, 7.32, 7.27], [-1.83, 9.15, 7.08], [-1.83, 9.16, 9.7], [-3.66, 10.99, 9.78], [-3.66, 7.33, 12.34], [-1.83, 9.16, 12.34], [-1.83, 9.16, 14.93], [0.0, 7.33, 14.93], [-3.66, 7.33, 17.52], [-1.83, 9.16, 17.52], [-1.85, 9.16, 20.16], [-3.66, 7.31, 20.11], [-3.87, 7.44, 22.63], [-1.81, 9.11, 22.7], [3.66, 3.66, 7.27], [-5.5, 9.15, 7.08], [-5.49, 9.16, 9.7], [-0.0, 3.66, 9.78], [0.0, 0.0, 12.34], [1.83, 1.83, 12.34], [1.83, 1.83, 14.93], [-3.66, 7.33, 14.93], [0.0, 0.0, 17.52], [1.83, 1.83, 17.52], [-5.49, 9.16, 20.14], [-7.32, 7.33, 20.1], [-7.21, 7.29, 23.19], [1.78, 1.91, 22.72], [-0.0, 3.66, 7.27], [1.83, 5.49, 7.08], [1.83, 5.49, 9.7], [-0.0, 7.32, 9.78], [0.0, 3.66, 12.34], [-1.83, 1.83, 12.34], [-1.83, 1.83, 14.93], [3.66, 3.66, 14.93], [0.0, 3.66, 17.52], [-1.83, 1.83, 17.52], [1.86, 5.44, 20.15], [-0.05, 3.7, 20.06], [0.01, 3.57, 22.45], [1.88, 5.4, 22.85], [-1.25, 3.71, 43.13], [-2.8, 4.7, 42.53], [-4.45, 5.03, 43.31], [2.13, 4.49, 42.33], [-5.31, 6.98, 41.98], [-2.44, 6.31, 41.68], [0.96, 1.97, 41.74], [-0.98, 2.51, 41.51], [-2.79, 3.35, 41.11], [-3.73, 9.83, 40.79], [1.81, 3.43, 40.69], [-0.1, 3.94, 40.44], [-4.43, 7.27, 39.79], [-0.95, 6.13, 39.71], [-1.21, 1.43, 39.81], [-1.84, 8.42, 39.25], [-3.75, 8.94, 38.99], [1.81, 2.49, 38.9], [-2.87, 5.32, 38.34], [-4.65, 6.18, 38.16], [-6.55, 6.69, 37.9], [0.21, 6.34, 37.46], [-0.07, 1.6, 37.39], [-4.01, 7.85, 37.32], [-0.93, 3.83, 36.86], [-2.83, 4.35, 36.61], [-4.6, 5.22, 36.44], [1.7, 4.41, 35.98], [-0.07, 5.27, 35.81], [-1.97, 5.79, 35.55], [1.11, 1.78, 35.09], [-2.83, 8.03, 35.02], [-3.11, 3.28, 34.95], [-3.69, 10.26, 34.49], [1.74, 3.45, 34.24], [-0.04, 4.32, 34.07], [-4.72, 7.17, 33.61], [-6.5, 8.04, 33.44], [-1.07, 1.23, 33.18], [-1.65, 8.21, 32.72], [-1.93, 3.46, 32.66], [1.45, 2.38, 32.58], [-2.79, 5.7, 32.12], [-4.69, 6.22, 31.87], [-6.46, 7.08, 31.7], [-0.16, 6.27, 31.24], [-1.94, 7.14, 31.07], [-3.83, 7.66, 30.81], [-0.75, 3.64, 30.36], [-4.69, 9.89, 30.29], [-4.98, 5.15, 30.22], [1.79, 4.81, 29.83], [-0.11, 5.31, 29.52], [-1.88, 6.17, 29.34], [0.74, 1.6, 28.81], [-1.0, 2.53, 28.73], [-2.9, 3.04, 28.42], [-3.63, 10.06, 27.81], [-3.77, 5.31, 27.87], [-0.27, 4.16, 27.93], [-4.73, 7.52, 27.23], [0.71, 0.73, 27.0], [-1.04, 1.66, 26.94], [-2.04, 8.29, 26.44], [-3.88, 8.95, 26.16], [1.54, 2.17, 25.95], [-1.93, 5.4, 26.19], [0.57, 4.75, 25.76], [-3.38, 10.67, 25.28], [-0.03, 7.07, 24.77], [-1.88, 6.87, 25.06], [-3.69, 7.58, 24.64]], "largest_force_eV_per_A": 0.021}, "run_times": ["structure search with the learned potential PET-MAD and D3 (128 atoms): 307 s on 16 vCPUs (AMD EPYC).", "r²SCAN+rVV10 potentials and edges of a bulk crystal in our DFT code, 2 runs (2 to 9 atoms): 3 to 5 s each on 16 vCPUs (AMD EPYC).", "HSE06 band edges of a bulk crystal in our DFT code, 2 runs (2 to 9 atoms): 4 to 9 s each on 16 vCPUs (AMD EPYC).", "r²SCAN+rVV10 relaxation of a slab in our DFT code, 3 runs (56 to 128 atoms): 40 to 924 s each on 16 vCPUs (AMD EPYC, Intel Xeon).", "r²SCAN+rVV10 single point of a slab in our DFT code, 3 runs (56 to 128 atoms): 12 to 143 s each on 16 vCPUs (AMD EPYC, Intel Xeon)."]}